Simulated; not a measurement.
{"formula": "MgTaNbO6", "space_group": "P2_12_12", "property": "elastic stiffness", "method": {"name": "r²SCAN, from the stresses under strains of about 1% with the atoms relaxed, at 0 K", "program": "dft", "known_error": "In our tests of r²SCAN on semiconductors and insulators without moments, the bulk modulus was typically 6% from the measured one (167 crystals), and the shear modulus 4%, mostly too high (57)."}, "notes": ["The constants are the independent ones, in Voigt's notation, with x along a and y in the plane of a and b.", "The first three moduli are a polycrystal's, as Hill's means of Reuss's and Voigt's bounds, and they give the sound speeds and the Debye temperature. The hydrostatic bulk modulus is a single crystal's, in the limit of zero pressure. The minimum conductivity is Cahill's estimate of what vibrations alone would carry in the same solid fully disordered, at high temperature, and isn't the crystal's.", "An elastically stable crystal can still have unstable vibrations.", "The values leave out spin–orbit coupling.", "The remaining notes are on the crystal's structure and ground state.", "In a wide-gap oxide of Ti, V, Nb, Ta, Mo or W, the gap in r²SCAN is typically 0 to 15% below the measured edge of absorption, by our tests."], "structure": {"cell": {"a": 5.034, "b": 14.202, "c": 5.715}, "sites": [["Mg", "2a", 0, 0, 0.0812], ["Mg", "2b", 0, 0.5, 0.5927], ["Ta", "4c", 0.0051, 0.3394, 0.0721], ["Nb", "4c", 0.005, 0.1588, 0.5659], ["O", "4c", 0.1593, 0.079, 0.3634], ["O", "4c", 0.1599, 0.4204, 0.8675], ["O", "4c", 0.1664, 0.7436, 0.375], ["O", "4c", 0.1712, 0.755, 0.8758], ["O", "4c", 0.1785, 0.0959, 0.8529], ["O", "4c", 0.1787, 0.4039, 0.3568]], "relaxed_in": "r²SCAN", "starting_structure": "a guess, made by putting other elements into another crystal's structure, and relaxing or resizing it with learned potentials"}, "values": {"bulk_modulus_GPa": 153, "shear_modulus_GPa": 79.9, "young_modulus_GPa": 204, "poisson_ratio": 0.28, "elastically_stable": true, "elastic_constants_GPa": {"C11": 284, "C12": 119, "C13": 85.3, "C22": 239, "C23": 111, "C33": 227, "C44": 75.4, "C55": 85.8, "C66": 100}, "density_g_per_cm3": 6.41, "hydrostatic_bulk_modulus_GPa": 152, "bulk_modulus_bounds_GPa": [152, 153], "shear_modulus_bounds_GPa": [78.6, 81.3], "universal_anisotropy_index": 0.18, "bulk_over_shear_modulus": 1.91, "young_moduli_along_x_y_z_GPa": [220, 161, 172], "linear_compressibilities_along_x_y_z_per_TPa": [1.86, 1.99, 2.74], "longitudinal_sound_speed_km_per_s": 6.36, "transverse_sound_speed_km_per_s": 3.53, "mean_sound_speed_km_per_s": 3.93, "debye_temperature_K": 521, "minimum_lattice_thermal_conductivity_W_per_m_K": 1.5}, "ground_state": {"method": "r²SCAN", "program": "dft", "energy_above_hull_meV_per_atom": 0, "magnetic_order": "none"}, "run_times": {"this_property": ["r²SCAN relaxation in a fixed cell for the elastic constants, 7 runs (36 atoms, 50 k-points): from 33 s to 1.8 min (both of those: 6 steps) on 16 vCPUs, summing to 7.6 min."]}}